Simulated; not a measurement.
{"material": "I4/mmm Dy₂O₂Te(101) on P4₂/mnm TiO₂(110)", "family": "junctions of semiconductors and insulators", "design": {"substrate": "TiO2", "film": "Dy2O2Te", "fit": 1}, "method": "One abrupt interface between two stoichiometric slabs in vacuum, at 0 K, with the film strained to the substrate. Indices are on the axes of each space group's standard setting. Each crystal was relaxed beforehand in r²SCAN+rVV10 in VASP. The learned potential PET-MAD ranked its faces and endings, and with D3 chose the arrangement, and but for magnetic metals and some other magnets set the film's thinning and inner displacements and each slab's far face, which DFT holds as they are. r²SCAN+rVV10 in our DFT code (PAW, 480 eV, dipole correction) relaxed up to 6 Å on each side of the interface, and the same atoms of each slab alone, for up to three pairs of endings. The values are those of the pair with the highest work of separation less the cost of its two cuts, which is the potential's less what the bare slabs gain in DFT. Band edges are those of the unstrained bulk crystals in HSE06, plus any spin–orbit shift from r²SCAN in VASP, lined up by the atoms' potentials in each slab's middle, and followed to the interface along any field there.", "check_against_measurements": {"summary": "The valence offsets were compared with published measurements on 103 pairs, whatever face was measured, and the conduction offsets on 40, many of them derived from measured gaps. They were 0.91 and 0.93 eV off (root mean square). Half of the valence offsets were within 0.38 eV, but 19 missed by over 1 eV, and the worst by 3.9 eV. Sorted afterwards, those with a face that is said to be made neutral by a partly filled plane, or with a warning of a field, did no better than predicting no change, and those with a gap of over 6 eV were about 1.2 eV off. The work and the dipole are unchecked. About a fifth of the library was added after this comparison: most of its magnets, ordered alloys and semimetals, every crystal of over 24 atoms, and those with Pr, Nd or a noble gas.", "properties": {"valence offset": {"bar": "missed, with a mean error in a change of 0.92 eV, against a bar of 0.35 and 1.76 for predicting no change", "least_change_taken_as_resolved": "0.95 eV"}, "conduction offset": {"bar": "missed, with a mean error in a change of 0.70 eV, against a bar of 0.35 and 1.42 for predicting no change", "least_change_taken_as_resolved": "0.95 eV"}}}, "known_limit": "Where our DFT code holds a lanthanide's 4f shell in the core, it uses pslibrary's PAW files with an added f projector. That projector was set by agreement with VASP, so a repeat in VASP isn't wholly independent.", "warnings": ["The 4f electrons of Dy are held in the core, as for a trivalent atom, by pslibrary's PAW files with an added f projector that was set by agreement with VASP.", "Nothing tests how far the two crystals would react in time, or whether this interface could be grown. Other faces, endings or oxygen contents can give very different values."], "caution": "Some of these results are doubtful; see the notes after them.", "substrate": {"formula": "TiO2", "space_group": "P4_2/mnm", "lattice_lengths_A": [4.587, 4.587, 2.957], "face": "(110)", "cells_in_the_ending": 1, "outer_planes_before_relaxing": "O, Ti₂O₂ at 1.3 Å, O at 2.5 Å", "on_the_relaxed_bare_face": "each element's outermost atom lies at a depth of 0.0 Å for O and 1.1 Å for Ti", "hse06_gap_eV": 3.37, "r2scan_rvv10_gap_without_spin_orbit_coupling_eV": 2.21, "spin_orbit_coupling_included": false, "bare_ionisation_energy_eV": 8.06, "bare_electron_affinity_eV": 4.69}, "film": {"formula": "Dy2O2Te", "space_group": "I4/mmm", "lattice_lengths_A": [3.899, 3.899, 12.369], "face": "(101)", "cells_in_the_ending": 1, "outer_planes_before_relaxing": "Dy, O at 0.3 Å, Te at 1.3 Å, O at 2.2 Å", "on_the_relaxed_bare_face": "each element's outermost atom lies at a depth of 0.0 Å for Dy, 0.0 Å for O and 0.9 Å for Te", "note": "The lattice lengths are the unstrained crystal's, and the bare levels the strained film's.", "hse06_gap_eV": 1.67, "r2scan_rvv10_gap_without_spin_orbit_coupling_eV": 1.45, "spin_orbit_coupling_included": true, "bare_ionisation_energy_eV": 3.33, "bare_electron_affinity_eV": 1.66}, "fit": "3 cells of Dy₂O₂Te(101) on 4 of TiO₂(110), with [13-1] along [1-12], in 76.7 Å² and 234 atoms; the film is strained by +1.1% and +0.1% in the plane and −0.1% along its normal", "values": {"valence_offset_eV": 3.04, "conduction_offset_eV": 1.33, "work_of_separation_J_per_m2": 1.0, "shortest_distance_across_A": 2.28, "interface_dipole_eV": -1.7, "alignment": "staggered (type II), with the lower conduction edge in TiO₂ and the higher valence edge in Dy₂O₂Te"}, "standard_errors": {"valence_offset_eV": 0.2, "conduction_offset_eV": 0.2, "interface_dipole_eV": 0.2}, "definitions": {"valence_offset_eV": "The film's valence edge less the substrate's.", "conduction_offset_eV": "The film's conduction edge less the substrate's.", "work_of_separation_J_per_m2": "The energy to part the interface into two relaxed slabs, with the film still strained.", "shortest_distance_across_A": "The shortest distance between an atom of the substrate and one of the film.", "interface_dipole_eV": "How far joining raises the film's levels against the substrate's, from where a common vacuum level puts them.", "standard_errors": "Rough allowances for tied endings, a field in a slab, charge in r²SCAN's bands or a semimetal's gap on the k-mesh. They aren't statistical, and leave out the method's own error."}, "search": ["the learned potential PET-MAD, with D3's dispersion, relaxed 32 placings, and has a work of separation of 1.26 J/m² for this one", "TiO₂ ends, before relaxing and in one cell of its face, in O, Ti₂O₂ at 1.3 Å, O at 2.5 Å", "Dy₂O₂Te ends, before relaxing and in one cell of its face, in Dy, O at 0.3 Å, Te at 1.3 Å, O at 2.2 Å", "the potential has no spin, and was given Y in place of Dy"], "other_endings": [], "bonding": "shortest distance across 2.28 Å (Dy–O, the film's atom first); contacts within 1.17 times their covalent radii and 0.7 Å of both atoms' shortest: Dy–O 5.2 per nm² at 2.28–2.56 Å", "structure": {"cell_A": [[5.915, 6.488, 0.0], [-5.915, 6.488, 0.0], [0.0, 0.0, 56.0]], "symbols": "O Ti Ti O O O O Ti Ti O O O O Ti Ti O O O O Ti Ti O O O O Ti Ti O O O O Ti Ti O O O O Ti Ti O O O O Ti Ti O O O O Ti Ti O O O O Ti Ti O O O O Ti Ti O O O O Ti Ti O O O O Ti Ti O O O O Ti Ti O O O O Ti Ti O O O O Ti Ti O O O O Ti Ti O O O O Ti Ti O O O O Ti Ti O O O O Ti Ti O O O O Ti Ti O O O O Ti Ti O O O O Ti Ti O O O O Ti Ti O O O Dy O Te O Dy Dy O Te O Dy Dy O Te O Dy Dy O Te O Dy Dy O Te O Dy Dy O Te O Dy Dy O Te O Dy Dy O Te O Dy Dy O Te O Dy Dy O Te O Dy Dy O Te O Dy Dy O Te O Dy Dy O Te O Dy Dy O Te O Dy Dy O Te O Dy Dy O Te O Dy Dy O Te O Dy Dy O Te O Dy", "substrate_atoms": 144, "positions_from_the_learned_potential_A": [[-2.95, 6.48, 7.25], [-2.95, 9.73, 8.7], [-1.46, 6.49, 8.31], [-1.47, 8.51, 8.38], [-1.47, 10.95, 8.38], [-2.96, 6.49, 9.79], [-2.96, 9.73, 10.5], [-2.95, 6.49, 11.64], [-1.48, 9.73, 11.86], [4.44, 5.19, 11.75], [-1.48, 7.79, 11.75], [-2.96, 9.73, 13.04], [-2.96, 6.49, 13.74], [2.96, 3.24, 15.01], [-1.48, 6.49, 15.01], [-1.48, 8.46, 15.01], [-1.48, 11.0, 15.01], [-2.96, 6.49, 16.28], [2.96, 3.24, 16.98], [-2.96, 6.49, 18.25], [-1.48, 9.73, 18.25], [4.44, 5.22, 18.25], [-1.48, 7.76, 18.25], [2.96, 3.24, 19.52], [-2.96, 6.49, 20.23], [2.94, 3.29, 21.48], [-1.47, 6.55, 21.39], [-1.48, 8.45, 21.51], [-1.48, 11.03, 21.51], [-2.96, 6.49, 22.75], [-2.95, 9.73, 23.46], [-2.96, 6.47, 24.54], [-1.53, 9.7, 24.85], [4.44, 5.26, 24.88], [-1.5, 7.71, 24.91], [2.91, 3.27, 25.99], [-5.9, 6.48, 7.25], [0.0, 3.24, 8.7], [-4.42, 6.49, 8.31], [1.48, 2.03, 8.38], [1.48, 4.46, 8.38], [0.0, 0.0, 9.79], [0.0, 3.24, 10.5], [-5.9, 6.49, 11.64], [1.48, 3.24, 11.86], [1.48, 5.19, 11.75], [-4.44, 7.79, 11.75], [0.0, 3.24, 13.04], [0.0, 0.0, 13.74], [0.0, 3.24, 15.01], [-4.44, 6.49, 15.01], [1.48, 1.97, 15.01], [1.48, 4.51, 15.01], [0.0, 0.0, 16.28], [0.0, 3.24, 16.98], [0.0, 0.0, 18.25], [1.48, 3.24, 18.25], [1.48, 5.22, 18.25], [-4.44, 7.76, 18.25], [0.0, 3.24, 19.52], [0.0, 0.0, 20.23], [-0.01, 3.29, 21.48], [-4.44, 6.54, 21.38], [1.48, 1.96, 21.51], [1.48, 4.54, 21.51], [5.91, 6.49, 22.75], [-0.01, 3.25, 23.45], [0.0, 12.96, 24.54], [1.48, 3.2, 24.74], [1.48, 5.27, 24.95], [-4.44, 7.71, 24.86], [0.04, 3.27, 25.99], [0.01, 6.48, 7.25], [0.0, 9.73, 8.7], [1.5, 6.49, 8.31], [1.48, 8.51, 8.38], [1.48, 10.95, 8.38], [0.0, 6.49, 9.79], [0.0, 9.73, 10.5], [0.01, 6.49, 11.64], [1.48, 9.73, 11.86], [-4.44, 5.19, 11.75], [1.48, 7.79, 11.75], [0.0, 9.73, 13.04], [0.0, 6.49, 13.74], [-0.0, 9.73, 15.01], [1.48, 6.49, 15.01], [1.48, 8.46, 15.01], [1.48, 11.0, 15.01], [0.0, 6.49, 16.28], [-0.0, 9.73, 16.98], [0.0, 6.49, 18.25], [1.48, 9.73, 18.25], [-4.44, 5.22, 18.25], [1.48, 7.76, 18.25], [-0.0, 9.73, 19.52], [0.0, 6.49, 20.23], [-0.02, 9.78, 21.54], [1.48, 6.56, 21.4], [1.48, 8.44, 21.51], [1.48, 11.03, 21.51], [0.0, 6.49, 22.78], [0.01, 9.72, 23.48], [-0.0, 6.49, 24.58], [1.48, 9.71, 24.83], [-4.44, 5.25, 24.87], [1.48, 7.72, 24.92], [-0.03, 9.76, 26.0], [2.97, 6.48, 7.25], [-2.95, 3.24, 8.7], [4.45, 6.49, 8.31], [-1.47, 2.03, 8.38], [-1.47, 4.46, 8.38], [2.96, 6.49, 9.79], [2.96, 9.73, 10.5], [2.97, 6.49, 11.64], [-1.48, 3.24, 11.86], [-1.48, 5.19, 11.75], [4.44, 7.79, 11.75], [2.96, 9.73, 13.04], [2.96, 6.49, 13.74], [-2.96, 3.24, 15.01], [4.44, 6.49, 15.01], [-1.48, 1.97, 15.01], [-1.48, 4.51, 15.01], [2.96, 6.49, 16.28], [-2.96, 3.24, 16.98], [2.96, 6.49, 18.25], [-1.48, 3.24, 18.25], [-1.48, 5.22, 18.25], [4.44, 7.76, 18.25], [-2.96, 3.24, 19.52], [2.96, 6.49, 20.23], [-2.97, 3.29, 21.54], [4.43, 6.55, 21.39], [-1.48, 1.96, 21.51], [-1.48, 4.54, 21.51], [2.95, 6.49, 22.78], [2.94, 9.72, 23.48], [2.97, 6.49, 24.58], [-1.42, 3.22, 24.85], [-1.49, 5.26, 24.89], [4.45, 7.71, 24.9], [-2.92, 3.27, 26.0], [5.45, 6.75, 48.75], [-4.41, 5.81, 48.74], [-0.47, 9.09, 47.8], [5.45, 6.05, 46.78], [-4.41, 5.02, 46.6], [-0.47, 1.19, 45.24], [-4.41, 6.6, 44.98], [-0.47, 10.12, 44.05], [-0.47, 0.68, 43.12], [-4.41, 6.14, 42.79], [1.5, 8.79, 41.58], [-4.41, 7.76, 41.26], [-0.47, 11.29, 40.33], [1.5, 8.34, 39.4], [-4.41, 7.32, 39.08], [1.5, 9.96, 37.87], [-0.47, 8.94, 37.55], [5.45, 5.98, 36.62], [1.5, 9.51, 35.69], [-0.47, 8.49, 35.36], [1.5, 11.14, 34.15], [-0.47, 10.11, 33.83], [-0.48, 0.66, 32.96], [1.5, 10.68, 31.98], [-0.47, 9.64, 31.67], [-4.41, 5.75, 30.31], [-0.47, 11.23, 30.17], [-0.48, 1.72, 29.19], [-4.41, 5.04, 28.23], [-0.48, 10.56, 28.08], [-2.44, 6.75, 48.75], [-0.47, 5.81, 48.74], [3.48, 9.09, 47.8], [-2.44, 6.05, 46.78], [-0.47, 5.02, 46.6], [-2.44, 7.68, 45.24], [-0.47, 6.6, 44.98], [-2.44, 3.63, 44.05], [-2.44, 7.17, 43.12], [-0.47, 6.14, 42.79], [-0.47, 2.3, 41.58], [-0.47, 7.76, 41.26], [-2.44, 4.81, 40.33], [-0.47, 1.85, 39.4], [-0.47, 7.32, 39.08], [-0.47, 3.48, 37.87], [3.47, 8.94, 37.55], [-2.44, 5.98, 36.62], [-0.47, 3.03, 35.69], [3.48, 8.49, 35.36], [-0.47, 4.65, 34.15], [-2.44, 3.62, 33.83], [-2.45, 7.14, 32.96], [-0.46, 4.2, 31.98], [-2.43, 3.15, 31.67], [-0.45, 5.74, 30.28], [-2.43, 4.74, 30.17], [-2.43, 8.21, 29.2], [-0.47, 5.07, 28.2], [-2.43, 4.08, 28.08], [1.51, 6.75, 48.75], [3.48, 5.81, 48.74], [1.5, 2.6, 47.8], [1.5, 6.05, 46.78], [3.48, 5.02, 46.6], [1.5, 7.68, 45.24], [3.48, 6.6, 44.98], [1.5, 3.63, 44.05], [1.5, 7.17, 43.12], [3.48, 6.14, 42.79], [-2.44, 8.79, 41.58], [3.47, 7.76, 41.26], [1.5, 4.81, 40.33], [-2.44, 8.34, 39.4], [3.48, 7.32, 39.08], [-2.44, 9.96, 37.87], [1.5, 2.45, 37.55], [1.5, 5.98, 36.62], [-2.44, 9.51, 35.69], [1.5, 2.0, 35.36], [3.48, 4.65, 34.15], [1.5, 3.62, 33.83], [1.5, 7.13, 32.95], [3.46, 4.2, 31.98], [1.5, 3.15, 31.66], [3.45, 5.74, 30.28], [1.5, 4.69, 30.09], [1.5, 8.22, 29.22], [3.47, 5.06, 28.21], [1.5, 4.08, 27.95]], "relaxed_positions_A": [[-2.95, 6.48, 7.25], [-2.95, 9.73, 8.7], [-1.46, 6.49, 8.31], [-1.47, 8.51, 8.38], [-1.47, 10.95, 8.38], [-2.96, 6.49, 9.79], [-2.96, 9.73, 10.5], [-2.95, 6.49, 11.64], [-1.48, 9.73, 11.86], [4.44, 5.19, 11.75], [-1.48, 7.79, 11.75], [-2.96, 9.73, 13.04], [-2.96, 6.49, 13.74], [2.96, 3.24, 15.01], [-1.48, 6.49, 15.01], [-1.48, 8.46, 15.01], [-1.48, 11.0, 15.01], [-2.96, 6.49, 16.28], [2.96, 3.24, 16.98], [-2.96, 6.49, 18.25], [-1.48, 9.73, 18.25], [4.44, 5.22, 18.25], [-1.48, 7.76, 18.25], [2.96, 3.24, 19.52], [-2.96, 6.49, 20.23], [2.96, 3.25, 21.51], [-1.47, 6.49, 21.43], [-1.48, 8.44, 21.52], [-1.48, 11.02, 21.5], [-2.95, 6.48, 22.79], [-2.95, 9.76, 23.47], [-2.96, 6.49, 24.59], [-1.53, 9.72, 24.84], [4.45, 5.28, 24.96], [-1.49, 7.74, 24.9], [2.91, 3.28, 26.0], [-5.9, 6.48, 7.25], [0.0, 3.24, 8.7], [-4.42, 6.49, 8.31], [1.48, 2.03, 8.38], [1.48, 4.46, 8.38], [0.0, 0.0, 9.79], [0.0, 3.24, 10.5], [-5.9, 6.49, 11.64], [1.48, 3.24, 11.86], [1.48, 5.19, 11.75], [-4.44, 7.79, 11.75], [0.0, 3.24, 13.04], [0.0, 0.0, 13.74], [0.0, 3.24, 15.01], [-4.44, 6.49, 15.01], [1.48, 1.97, 15.01], [1.48, 4.51, 15.01], [0.0, 0.0, 16.28], [0.0, 3.24, 16.98], [0.0, 0.0, 18.25], [1.48, 3.24, 18.25], [1.48, 5.22, 18.25], [-4.44, 7.76, 18.25], [0.0, 3.24, 19.52], [0.0, 0.0, 20.23], [-0.0, 3.25, 21.51], [-4.44, 6.49, 21.42], [1.48, 1.96, 21.51], [1.48, 4.53, 21.5], [5.91, 6.48, 22.79], [-0.01, 3.28, 23.47], [0.0, 12.97, 24.58], [1.48, 3.21, 24.79], [1.48, 5.3, 25.02], [-4.44, 7.73, 24.87], [0.05, 3.28, 26.0], [0.01, 6.48, 7.25], [0.0, 9.73, 8.7], [1.5, 6.49, 8.31], [1.48, 8.51, 8.38], [1.48, 10.95, 8.38], [0.0, 6.49, 9.79], [0.0, 9.73, 10.5], [0.01, 6.49, 11.64], [1.48, 9.73, 11.86], [-4.44, 5.19, 11.75], [1.48, 7.79, 11.75], [0.0, 9.73, 13.04], [0.0, 6.49, 13.74], [0.0, 9.73, 15.01], [1.48, 6.49, 15.01], [1.48, 8.46, 15.01], [1.48, 11.0, 15.01], [0.0, 6.49, 16.28], [0.0, 9.73, 16.98], [0.0, 6.49, 18.25], [1.48, 9.73, 18.25], [-4.44, 5.22, 18.25], [1.48, 7.76, 18.25], [0.0, 9.73, 19.52], [0.0, 6.49, 20.23], [0.0, 9.74, 21.56], [1.48, 6.49, 21.44], [1.48, 8.44, 21.52], [1.48, 11.02, 21.51], [0.0, 6.47, 22.82], [-0.0, 9.75, 23.49], [-0.0, 6.5, 24.62], [1.48, 9.73, 24.87], [-4.44, 5.27, 24.91], [1.48, 7.75, 24.9], [-0.03, 9.75, 26.01], [2.97, 6.48, 7.25], [-2.95, 3.24, 8.7], [4.45, 6.49, 8.31], [-1.47, 2.03, 8.38], [-1.47, 4.46, 8.38], [2.96, 6.49, 9.79], [2.96, 9.73, 10.5], [2.97, 6.49, 11.64], [-1.48, 3.24, 11.86], [-1.48, 5.19, 11.75], [4.44, 7.79, 11.75], [2.96, 9.73, 13.04], [2.96, 6.49, 13.74], [-2.96, 3.24, 15.01], [4.44, 6.49, 15.01], [-1.48, 1.97, 15.01], [-1.48, 4.51, 15.01], [2.96, 6.49, 16.28], [-2.96, 3.24, 16.98], [2.96, 6.49, 18.25], [-1.48, 3.24, 18.25], [-1.48, 5.22, 18.25], [4.44, 7.76, 18.25], [-2.96, 3.24, 19.52], [2.96, 6.49, 20.23], [-2.96, 3.25, 21.56], [4.43, 6.49, 21.43], [-1.48, 1.96, 21.52], [-1.48, 4.53, 21.5], [2.96, 6.47, 22.82], [2.96, 9.75, 23.49], [2.96, 6.5, 24.62], [-1.43, 3.23, 24.84], [-1.49, 5.28, 24.96], [4.45, 7.74, 24.9], [-2.93, 3.27, 26.01], [5.45, 6.73, 48.74], [-4.41, 5.78, 48.73], [-0.47, 9.06, 47.79], [5.45, 6.02, 46.77], [-4.41, 4.99, 46.58], [-0.47, 1.16, 45.23], [-4.41, 6.57, 44.97], [-0.47, 10.09, 44.03], [-0.47, 0.65, 43.1], [-4.41, 6.11, 42.78], [1.5, 8.76, 41.57], [-4.41, 7.74, 41.25], [-0.47, 11.27, 40.32], [1.5, 8.31, 39.39], [-4.41, 7.29, 39.07], [1.5, 9.93, 37.86], [-0.47, 8.91, 37.53], [5.45, 5.95, 36.6], [1.5, 9.49, 35.67], [-0.47, 8.46, 35.35], [1.5, 11.11, 34.14], [-0.47, 10.08, 33.82], [-0.47, 0.63, 32.92], [1.5, 10.65, 31.97], [-0.47, 9.62, 31.66], [-4.41, 5.73, 30.32], [-0.48, 11.22, 30.16], [-0.48, 1.72, 29.17], [-4.41, 5.08, 28.23], [-0.48, 10.64, 28.06], [-2.44, 6.73, 48.74], [-0.47, 5.78, 48.73], [3.47, 9.06, 47.79], [-2.44, 6.02, 46.77], [-0.47, 4.99, 46.58], [-2.44, 7.65, 45.23], [-0.47, 6.57, 44.97], [-2.44, 3.61, 44.03], [-2.44, 7.14, 43.1], [-0.47, 6.11, 42.78], [-0.47, 2.27, 41.57], [-0.47, 7.74, 41.25], [-2.44, 4.78, 40.32], [-0.47, 1.83, 39.39], [-0.47, 7.29, 39.07], [-0.47, 3.45, 37.86], [3.47, 8.91, 37.53], [-2.44, 5.95, 36.6], [-0.47, 3.0, 35.67], [3.47, 8.46, 35.35], [-0.47, 4.62, 34.14], [-2.44, 3.59, 33.82], [-2.45, 7.12, 32.92], [-0.46, 4.17, 31.96], [-2.44, 3.13, 31.66], [-0.44, 5.72, 30.3], [-2.43, 4.73, 30.16], [-2.43, 8.21, 29.17], [-0.46, 5.11, 28.2], [-2.43, 4.15, 28.05], [1.5, 6.73, 48.74], [3.47, 5.78, 48.73], [1.5, 2.57, 47.79], [1.5, 6.02, 46.77], [3.47, 4.99, 46.58], [1.5, 7.65, 45.23], [3.47, 6.57, 44.97], [1.5, 3.61, 44.03], [1.5, 7.14, 43.1], [3.47, 6.11, 42.78], [-2.44, 8.76, 41.57], [3.47, 7.74, 41.25], [1.5, 4.78, 40.32], [-2.44, 8.31, 39.39], [3.47, 7.29, 39.07], [-2.44, 9.93, 37.86], [1.5, 2.42, 37.53], [1.5, 5.95, 36.6], [-2.44, 9.49, 35.67], [1.5, 1.97, 35.35], [3.47, 4.62, 34.14], [1.5, 3.59, 33.82], [1.5, 7.11, 32.92], [3.46, 4.17, 31.96], [1.5, 3.12, 31.65], [3.45, 5.72, 30.3], [1.5, 4.67, 30.07], [1.5, 8.21, 29.19], [3.47, 5.11, 28.2], [1.5, 4.14, 27.93]], "largest_force_eV_per_A": 0.022}, "notes_on_the_results": {"warnings": ["The slab of TiO₂ carries a field, by which its levels are put 0.28 eV lower at the interface than in its middle. The values are less sure for that.", "The slab of Dy₂O₂Te carries a field, by which its levels are put 0.28 eV higher at the interface than in its middle. The values are less sure for that.", "In r²SCAN's narrower gaps the two crystals' bands overlap, so charge that passes between them may make the offsets too small."]}, "run_times": ["structure search with the learned potential PET-MAD and D3 (234 atoms): 695 s on 16 vCPUs (AMD EPYC).", "r²SCAN+rVV10 potentials and edges of a bulk crystal in our DFT code, 2 runs (5 to 6 atoms): 4 to 16 s each on 16 vCPUs (AMD EPYC).", "HSE06 band edges of a bulk crystal in our DFT code (6 atoms): 6 s on 16 vCPUs (AMD EPYC).", "HSE06 band edges of a bulk crystal in our DFT code (5 atoms): 61 s on 16 vCPUs (AMD EPYC).", "r²SCAN+rVV10 relaxation of a slab in our DFT code, 3 runs (90 to 234 atoms): 75 to 1,206 s each on 16 vCPUs (AMD EPYC).", "r²SCAN+rVV10 single point of a slab in our DFT code (234 atoms): 402 s on 60 vCPUs (AMD EPYC).", "r²SCAN+rVV10 single point of a slab in our DFT code, 2 runs (90 to 144 atoms): 119 to 186 s each on 16 vCPUs (AMD EPYC, Intel Xeon)."]}